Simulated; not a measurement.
{"film": "IrSi", "space_group": "Pnma (62)", "method": "Exact exchange with the random phase approximation (RPA) on PBEsol's orbitals, in our DFT code, on rev-vdW-DF2's structures, with a screening cutoff of 400 eV whose convergence wasn't tested. Fermi–Dirac smearing of 0.1 eV is roughly taken out by the mean of the energy and the free energy, which wasn't tested against narrower widths. The RPA's values haven't been checked against measurements. The functionals beside it: Plane-wave PAW DFT in our DFT code, with no Hubbard U or spin–orbit coupling. rev-vdW-DF2 made the structures, and the other functionals are single points on those. Each energy had a search for lower electronic states, and is extrapolated to no smearing. optB88-vdW is close kin to rev-vdW-DF2, so their agreement shows little, and RPBE has no dispersion, which leaves layered and molecular crystals strained or unbound. VASP repeats three of the functionals on the same structures and meshes, at 600 eV, with its GW datasets for the transition metals, as the lower of runs with and without spin.", "static_energy_of_formation_from_the_solid_elements_in_eV_an_atom": {"by_mesh": [{"k_meshes": {"IrSi": "4×7×4", "Ir": "9×9×9", "Si": "7×7×7"}, "RPA": -0.67}, {"k_meshes": {"IrSi": "5×8×5", "Ir": "12×12×12", "Si": "9×9×9"}, "RPA": -0.671}, {"k_meshes": {"IrSi": "6×10×6", "Ir": "15×15×15", "Si": "11×11×11"}, "RPA": -0.67}], "functionals": {"rev-vdW-DF2": -0.644, "r²SCAN+rVV10": -0.721, "optB88-vdW": -0.602, "RPBE": -0.665}, "functionals_in_VASP": {"rev-vdW-DF2": -0.655, "r²SCAN+rVV10": -0.724, "optB88-vdW": -0.603}}, "VASP's_as_a_percentage_of_dft's": {"rev-vdW-DF2": 101.7, "r²SCAN+rVV10": 100.4, "optB88-vdW": 100.2}, "functionals_as_percentages_of_the_RPA_on_its_finest_mesh": {"rev-vdW-DF2": 96, "r²SCAN+rVV10": 108, "optB88-vdW": 90, "RPBE": 99}, "structure_in_rev-vdW-DF2": {"cell": {"a_Å": 5.556, "b_Å": 3.295, "c_Å": 6.265, "alpha": 90.0, "beta": 90.0, "gamma": 90.0}, "fractional_positions": "Si 0.1826 0.2500 0.5650; Si 0.8174 0.7500 0.4350; Si 0.6826 0.2500 0.9350; Si 0.3174 0.7500 0.0650; Ir 0.0024 0.2500 0.2050; Ir 0.9976 0.7500 0.7950; Ir 0.5024 0.2500 0.2950; Ir 0.4976 0.7500 0.7050"}, "run_times": ["the RPA on PBEsol's orbitals, in our DFT code (8 atoms): 17 s on one H200.", "the RPA on PBEsol's orbitals, in our DFT code, 8 runs (1 to 8 atoms): 8 to 18 s each on one H100."]}